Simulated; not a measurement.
{"material": "F-43m InAs(111)A on R-3m Cs₂O(0001)", "family": "junctions of semiconductors and insulators", "design": {"substrate": "Cs2O", "film": "InAs", "fit": 1}, "method": "One abrupt interface between two stoichiometric slabs in vacuum, at 0 K, with the film strained to the substrate. Indices are on the axes of each space group's standard setting. Each crystal was relaxed beforehand in r²SCAN+rVV10 in VASP. The learned potential PET-MAD ranked its faces and endings, and with D3 chose the arrangement, and but for magnetic metals and some other magnets set the film's thinning and inner displacements and each slab's far face, which DFT holds as they are. r²SCAN+rVV10 in our DFT code (PAW, 480 eV, dipole correction) relaxed up to 6 Å on each side of the interface, and the same atoms of each slab alone, for up to three pairs of endings. The values are those of the pair with the highest work of separation less the cost of its two cuts, which is the potential's less what the bare slabs gain in DFT. Band edges are those of the unstrained bulk crystals in HSE06, plus any spin–orbit shift from r²SCAN in VASP, lined up by the atoms' potentials in each slab's middle, and followed to the interface along any field there.", "check_against_measurements": {"summary": "The valence offsets were compared with published measurements on 103 pairs, whatever face was measured, and the conduction offsets on 40, many of them derived from measured gaps. They were 0.91 and 0.93 eV off (root mean square). Half of the valence offsets were within 0.38 eV, but 19 missed by over 1 eV, and the worst by 3.9 eV. Sorted afterwards, those with a face that is said to be made neutral by a partly filled plane, or with a warning of a field, did no better than predicting no change, and those with a gap of over 6 eV were about 1.2 eV off. The work and the dipole are unchecked. About a fifth of the library was added after this comparison: most of its magnets, ordered alloys and semimetals, every crystal of over 24 atoms, and those with Pr, Nd or a noble gas.", "properties": {"valence offset": {"bar": "missed, with a mean error in a change of 0.92 eV, against a bar of 0.35 and 1.76 for predicting no change", "least_change_taken_as_resolved": "0.95 eV"}, "conduction offset": {"bar": "missed, with a mean error in a change of 0.70 eV, against a bar of 0.35 and 1.42 for predicting no change", "least_change_taken_as_resolved": "0.95 eV"}}}, "known_limit": "Our DFT code often warns that a k-mesh, which is shifted off Γ, lacks the crystal's symmetry. For 107 bulk crystals with that warning, the HSE06 gaps were within 0.1 eV of VASP's. Its effect on the slabs is untested.", "warnings": ["Nothing tests how far the two crystals would react in time, or whether this interface could be grown. Other faces, endings or oxygen contents can give very different values."], "caution": "Some of these results are doubtful; see the notes after them.", "substrate": {"formula": "Cs2O", "space_group": "R-3m", "lattice_lengths_A": [4.155, 4.155, 19.272], "face": "(0001)", "cells_in_the_ending": 1, "outer_planes_before_relaxing": "Cs, O at 1.5 Å", "on_the_relaxed_bare_face": "each element's outermost atom lies at a depth of 0.0 Å for Cs and 1.5 Å for O", "hse06_gap_eV": 2.27, "r2scan_rvv10_gap_without_spin_orbit_coupling_eV": 1.58, "spin_orbit_coupling_included": true, "bare_ionisation_energy_eV": 2.24, "bare_electron_affinity_eV": -0.03}, "film": {"formula": "InAs", "space_group": "F-43m", "lattice_lengths_A": [6.088, 6.088, 6.088], "face": "(111)A", "cells_in_the_ending": 4, "outer_planes_before_relaxing": "In₃, As₄ at 0.9 Å", "on_the_relaxed_bare_face": "each element's outermost atom lies at a depth of 0.0 Å for In and 0.1 Å for As", "note": "The lattice lengths are the unstrained crystal's, and the bare levels the strained film's.", "hse06_gap_eV": 0.29, "r2scan_rvv10_gap_without_spin_orbit_coupling_eV": 0.12, "spin_orbit_coupling_included": true, "bare_ionisation_energy_eV": 4.29, "bare_electron_affinity_eV": 4.0}, "fit": "4 cells of InAs(111)A on 4 of Cs₂O(0001), with [1-10] along [1-210], in 59.8 Å² and 92 atoms; the film is strained by −3.5% and −3.5% in the plane and +2.4% along its normal", "values": {"valence_offset_eV": -0.39, "conduction_offset_eV": -2.36, "work_of_separation_J_per_m2": 0.4, "shortest_distance_across_A": 3.99, "interface_dipole_eV": 1.66, "alignment": "a broken gap (type III), with the lower conduction edge in InAs and the higher valence edge in Cs₂O"}, "standard_errors": {"valence_offset_eV": 0.2, "conduction_offset_eV": 0.2, "interface_dipole_eV": 0.2}, "definitions": {"valence_offset_eV": "The film's valence edge less the substrate's.", "conduction_offset_eV": "The film's conduction edge less the substrate's.", "work_of_separation_J_per_m2": "The energy to part the interface into two relaxed slabs, with the film still strained.", "shortest_distance_across_A": "The shortest distance between an atom of the substrate and one of the film.", "interface_dipole_eV": "How far joining raises the film's levels against the substrate's, from where a common vacuum level puts them.", "standard_errors": "Rough allowances for tied endings, a field in a slab, charge in r²SCAN's bands or a semimetal's gap on the k-mesh. They aren't statistical, and leave out the method's own error."}, "search": ["the learned potential PET-MAD, with D3's dispersion, relaxed 32 placings of 2 pairs of endings, and has a work of separation of 0.46 J/m² for this one", "Cs₂O ends, before relaxing and in one cell of its face, in Cs, O at 1.5 Å", "InAs(111)A is made neutral by a partly filled outer plane, and ends, before relaxing and in 4 cells of its face, in In₃, As₄ at 0.9 Å"], "other_endings": ["in the same DFT with InAs ending in As, In₄ at 2.6 Å, which ranks 0.18 J/m² behind: valence offset −0.31 eV, conduction offset −2.29 eV, dipole +2.47 eV and work of separation 0.31 J/m², with a bare ionisation energy of 5.02 eV for InAs and As–Cs nearest across (its joined cell's furthest atom, of As, moved 2.49 Å; less sure, for a field in a slab, charge in r²SCAN's own bands, states deep in a bare slab's gap, a rearranged joined cell and a rearranged bare slab)"], "bonding": "shortest distance across 3.99 Å (In–Cs, the film's atom first); contacts within 1.17 times their covalent radii and 0.7 Å of both atoms' shortest: In–Cs 15.1 per nm² at 3.99–4.16 Å, As–Cs 15.1 per nm² at 4.01–4.19 Å", "structure": {"cell_A": [[8.309, 0.0, 0.0], [-4.155, 7.196, 0.0], [0.0, 0.0, 56.0]], "symbols": "Cs O Cs Cs O Cs Cs O Cs Cs O Cs Cs O Cs Cs O Cs Cs O Cs Cs O Cs Cs O Cs Cs O Cs Cs O Cs Cs O Cs In As As As As In In In In As As As As In In In In As As As As In In In In As As As As In In In In As As As As In In In In As As As As In In In In As As As As In In In", "substrate_atoms": 36, "positions_from_the_learned_potential_A": [[2.08, 3.6, 6.93], [-0.0, 2.41, 8.48], [2.08, 1.2, 9.94], [-0.0, 2.4, 13.26], [2.08, 1.2, 14.78], [0.0, 0.0, 16.29], [2.08, 1.19, 19.46], [4.17, 7.16, 20.83], [-0.01, 2.35, 22.48], [4.16, 0.0, 6.93], [-2.08, 6.01, 8.48], [0.01, 4.8, 9.94], [-2.08, 6.0, 13.26], [-0.0, 4.8, 14.78], [-2.08, 3.6, 16.29], [0.03, 4.75, 19.46], [6.23, 3.57, 20.84], [-2.07, 5.96, 22.43], [-2.07, 3.6, 6.93], [4.15, 2.41, 8.48], [6.24, 1.2, 9.94], [4.15, 2.4, 13.26], [6.23, 1.2, 14.78], [4.15, 0.0, 16.29], [6.23, 1.17, 19.45], [-0.01, 7.16, 20.84], [4.18, 2.35, 22.49], [0.01, 0.0, 6.93], [2.08, 6.01, 8.48], [4.16, 4.8, 9.94], [2.08, 6.0, 13.26], [4.15, 4.8, 14.78], [2.08, 3.6, 16.29], [4.13, 4.75, 19.45], [2.08, 3.56, 20.89], [2.1, 5.99, 22.48], [4.16, 4.74, 49.07], [6.17, 3.58, 47.52], [2.17, 3.58, 47.51], [0.01, 7.13, 47.96], [4.16, 7.04, 47.52], [6.11, 1.07, 46.69], [2.21, 1.06, 46.7], [0.01, 4.88, 46.7], [4.17, 4.74, 46.18], [6.24, 1.14, 44.0], [2.09, 1.14, 44.0], [0.01, 4.74, 44.0], [4.17, 4.74, 43.69], [2.09, 5.94, 42.97], [-2.07, 5.94, 42.97], [0.01, 2.34, 42.97], [4.17, 2.34, 42.97], [2.09, 5.94, 40.34], [-2.07, 5.94, 40.34], [0.01, 2.34, 40.34], [4.17, 2.34, 40.34], [2.09, 3.54, 39.37], [6.24, 3.54, 39.37], [4.17, 7.14, 39.37], [0.01, 7.14, 39.37], [2.09, 3.54, 36.74], [6.24, 3.54, 36.74], [4.17, 7.14, 36.74], [0.01, 7.14, 36.74], [2.09, 1.14, 35.77], [6.24, 1.14, 35.77], [4.17, 4.74, 35.77], [0.01, 4.74, 35.77], [2.09, 1.14, 33.14], [6.24, 1.14, 33.14], [4.17, 4.74, 33.14], [0.01, 4.74, 33.14], [-2.07, 5.94, 32.17], [2.09, 5.94, 32.17], [4.17, 2.34, 32.17], [0.01, 2.34, 32.17], [-2.06, 5.94, 29.48], [2.1, 5.95, 29.55], [4.18, 2.35, 29.55], [0.02, 2.35, 29.54], [6.25, 3.51, 28.55], [2.1, 3.55, 28.62], [0.05, 7.16, 28.55], [4.14, 7.16, 28.55], [6.25, 3.13, 25.84], [2.09, 3.55, 25.89], [4.53, 0.16, 25.84], [7.97, 0.16, 25.84], [2.1, 0.95, 25.86], [-0.17, 4.85, 25.86], [4.35, 4.85, 25.86]], "relaxed_positions_A": [[2.08, 3.6, 6.93], [-0.0, 2.41, 8.48], [2.08, 1.2, 9.94], [0.0, 2.4, 13.26], [2.08, 1.2, 14.78], [0.0, 0.0, 16.29], [2.09, 1.19, 19.52], [4.16, 7.17, 20.91], [-0.0, 2.35, 22.54], [4.16, 0.0, 6.93], [-2.08, 6.01, 8.48], [0.01, 4.8, 9.94], [-2.08, 6.0, 13.26], [0.0, 4.8, 14.78], [-2.08, 3.6, 16.29], [0.02, 4.76, 19.53], [6.24, 3.58, 20.97], [-2.08, 5.97, 22.48], [-2.07, 3.6, 6.93], [4.15, 2.41, 8.48], [6.24, 1.2, 9.94], [4.15, 2.4, 13.26], [6.23, 1.2, 14.78], [4.15, 0.0, 16.29], [6.23, 1.18, 19.53], [-0.0, 7.16, 20.97], [4.18, 2.36, 22.56], [0.01, 0.0, 6.93], [2.08, 6.01, 8.48], [4.16, 4.8, 9.94], [2.08, 6.0, 13.26], [4.15, 4.8, 14.78], [2.08, 3.6, 16.29], [4.14, 4.75, 19.52], [2.08, 3.57, 20.98], [2.09, 5.98, 22.54], [4.18, 4.74, 49.12], [6.18, 3.59, 47.56], [2.19, 3.58, 47.56], [0.03, 7.14, 48.0], [4.17, 7.05, 47.56], [6.13, 1.07, 46.74], [2.22, 1.06, 46.74], [0.03, 4.88, 46.74], [4.19, 4.74, 46.22], [6.26, 1.15, 44.05], [2.1, 1.15, 44.05], [0.03, 4.74, 44.05], [4.18, 4.74, 43.74], [2.1, 5.94, 43.01], [-2.05, 5.94, 43.01], [0.02, 2.35, 43.01], [4.18, 2.35, 43.01], [2.1, 5.94, 40.38], [-2.05, 5.94, 40.38], [0.02, 2.35, 40.38], [4.18, 2.35, 40.38], [2.1, 3.55, 39.41], [6.26, 3.55, 39.41], [4.18, 7.14, 39.41], [0.02, 7.14, 39.41], [2.1, 3.55, 36.79], [6.26, 3.55, 36.79], [4.18, 7.14, 36.79], [0.02, 7.14, 36.79], [2.1, 1.15, 35.81], [6.26, 1.15, 35.81], [4.18, 4.74, 35.81], [0.02, 4.74, 35.81], [2.1, 1.15, 33.19], [6.26, 1.15, 33.19], [4.18, 4.74, 33.19], [0.02, 4.74, 33.19], [-2.05, 5.94, 32.22], [2.1, 5.94, 32.22], [4.18, 2.35, 32.22], [0.02, 2.35, 32.22], [-2.08, 5.96, 29.54], [2.09, 5.95, 29.59], [4.18, 2.35, 29.59], [0.01, 2.36, 29.59], [6.25, 3.53, 28.58], [2.1, 3.55, 28.64], [0.03, 7.16, 28.59], [4.13, 7.17, 28.59], [6.26, 3.16, 25.91], [2.12, 3.54, 25.94], [4.52, 0.14, 25.91], [7.9, 0.2, 25.92], [2.07, 0.92, 25.84], [-0.14, 4.84, 25.83], [4.36, 4.89, 25.84]], "largest_force_eV_per_A": 0.075}, "notes_on_the_results": {"warnings": ["Alone, the slab of Cs₂O has states deep in its gap, as a face that isn't fully reconstructed does. Its bare levels, the dipole and the work may therefore be far from a real surface's, and so may the line-up where the crystals hardly bond.", "The slab of InAs carries a field, by which its levels are put 0.51 eV lower at the interface than in its middle. The values are less sure for that.", "Alone, the slab of InAs has states deep in its gap, as a face that isn't fully reconstructed does. Its bare levels, the dipole and the work may therefore be far from a real surface's, and so may the line-up where the crystals hardly bond.", "r²SCAN all but closes InAs's gap, so its edges are less sure.", "In r²SCAN's narrower gaps the two crystals' bands overlap, so charge that passes between them may make the offsets too small."]}, "run_times": ["structure search with the learned potential PET-MAD and D3 (92 atoms): 254 s on 16 vCPUs (AMD EPYC).", "r²SCAN+rVV10 potentials and edges of a bulk crystal in our DFT code, 2 runs (2 to 3 atoms): 3 to 4 s each on 16 vCPUs (AMD EPYC).", "HSE06 band edges of a bulk crystal in our DFT code, 2 runs (2 to 3 atoms): 6 to 13 s each on 16 vCPUs (AMD EPYC, Intel Xeon).", "r²SCAN+rVV10 relaxation of a slab in our DFT code, 4 runs (56 to 92 atoms): 74 to 399 s each on 16 vCPUs (Intel Xeon).", "r²SCAN+rVV10 single point of a slab in our DFT code, 4 runs (56 to 92 atoms): 85 to 378 s each on 16 vCPUs (AMD EPYC, Intel Xeon).", "r²SCAN+rVV10 relaxation of a slab in our DFT code (36 atoms): 99 s on 16 vCPUs (Intel Xeon).", "r²SCAN+rVV10 single point of a slab in our DFT code (36 atoms): 97 s on 16 vCPUs (Intel Xeon)."]}